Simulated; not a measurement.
{"material": "P-3m1 Bi₄GeTe₇(0001) on Cm AlGa₃N₄(010) [wurtzite (11-20)]", "family": "junctions of semiconductors and insulators", "design": {"substrate": "AlGa3N4", "film": "Bi4GeTe7", "fit": 1}, "method": "Our DFT code. r²SCAN+rVV10 with PAW at 480 eV and a dipole correction, on two stoichiometric slabs that meet at one interface, in vacuum. A metal's slab is about 12 Å thick, and another's about 18 to 22 Å, or less in the densest crystals. The learned potential PET-MAD, with D3, thins the strained film, relaxes each slab's far face, and searches the placings of a few stored endings. It moves a magnetic metal, and some other magnets, only as a whole, and those thin as a usual metal does. For up to three pairs of endings, DFT then relaxes up to 6 Å on each side of the interface, with the rest of the film rigid, and the same atoms of each slab alone. The values are those of the pair with the highest work of separation less the cost of its two cuts, which is the potential's less what the bare slabs gain in DFT. Band edges are the unstrained bulk crystals' in HSE06, plus spin–orbit shifts from r²SCAN in VASP where an element is as heavy as Cu (in a magnet, only with Se, Br, Te or I). They are lined up by the atoms' potentials in each slab's middle, and followed to the interface along any field there. Where a metal's carriers enter r²SCAN's own bands, they are read just behind the relaxed atoms. The crystals were relaxed once beforehand in VASP's r²SCAN+rVV10, and PET-MAD ranked their faces.", "check_against_measurements": {"summary": "The valence offsets were compared with published measurements on 103 pairs, whatever face was measured, and the conduction offsets on 40, many of them derived from measured gaps. They were 0.91 and 0.93 eV off (root mean square). Half of the valence offsets were within 0.38 eV, but 19 missed by over 1 eV, and the worst by 3.9 eV. Sorted afterwards, those with a face that is said to be made neutral by a partly filled plane, or with a warning of a field, did no better than predicting no change, and those with a gap of over 6 eV were about 1.2 eV off. The work and the dipole are unchecked. About a fifth of the library was added after this comparison: most of its magnets, ordered alloys and semimetals, every crystal of over 24 atoms, and those with Pr, Nd or a noble gas.", "properties": {"valence offset": {"bar": "missed, with a mean error in a change of 0.92 eV, against a bar of 0.35 and 1.76 for predicting no change", "least_change_taken_as_resolved": "0.95 eV"}, "conduction offset": {"bar": "missed, with a mean error in a change of 0.70 eV, against a bar of 0.35 and 1.42 for predicting no change", "least_change_taken_as_resolved": "0.95 eV"}}}, "known_limit": "Our DFT code often warns that a k-mesh, which is shifted off Γ, lacks the crystal's symmetry. For 107 bulk crystals with that warning, the HSE06 gaps were within 0.1 eV of VASP's. Its effect on the slabs is untested.", "no_result": "The band edges of bulk Bi₄GeTe₇ couldn't be calculated, so no DFT was run on the interface. The electrons did not reach self-consistency.", "run_times": ["structure search with the learned potential PET-MAD and D3 (276 atoms): 895 s on 16 vCPUs (AMD EPYC).", "r²SCAN+rVV10 potentials and edges of a bulk crystal in our DFT code, 2 runs (8 to 12 atoms): 7 to 8 s each on 16 vCPUs (AMD EPYC, Intel Xeon).", "HSE06 band edges of a bulk crystal in our DFT code, 2 runs (8 to 12 atoms): 14 to 29 s each on 16 vCPUs (AMD EPYC, Intel Xeon)."]}